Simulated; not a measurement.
{"material": "Ia-3 Dy₂O₃(110) on P-4m2 Ga₂AsP(112) [zincblende (110)]", "family": "junctions of semiconductors and insulators", "design": {"substrate": "Ga2AsP", "film": "Dy2O3", "fit": 1}, "method": "One abrupt interface between two stoichiometric slabs in vacuum, at 0 K, with the film strained to the substrate. Indices are on the axes of each space group's standard setting. Each crystal was relaxed beforehand in r²SCAN+rVV10 in VASP. The learned potential PET-MAD ranked its faces and endings, and with D3 chose the arrangement, and but for magnetic metals and some other magnets set the film's thinning and inner displacements and each slab's far face, which DFT holds as they are. r²SCAN+rVV10 in our DFT code (PAW, 480 eV, dipole correction) relaxed up to 6 Å on each side of the interface, and the same atoms of each slab alone, for up to three pairs of endings. The values are those of the pair with the highest work of separation less the cost of its two cuts, which is the potential's less what the bare slabs gain in DFT. Band edges are those of the unstrained bulk crystals in HSE06, plus any spin–orbit shift from r²SCAN in VASP, lined up by the atoms' potentials in each slab's middle, and followed to the interface along any field there.", "check_against_measurements": {"summary": "The valence offsets were compared with published measurements on 103 pairs, whatever face was measured, and the conduction offsets on 40, many of them derived from measured gaps. They were 0.91 and 0.93 eV off (root mean square). Half of the valence offsets were within 0.38 eV, but 19 missed by over 1 eV, and the worst by 3.9 eV. Sorted afterwards, those with a face that is said to be made neutral by a partly filled plane, or with a warning of a field, did no better than predicting no change, and those with a gap of over 6 eV were about 1.2 eV off. The work and the dipole are unchecked. About a fifth of the library was added after this comparison: most of its magnets, ordered alloys and semimetals, every crystal of over 24 atoms, and those with Pr, Nd or a noble gas.", "properties": {"valence offset": {"bar": "missed, with a mean error in a change of 0.92 eV, against a bar of 0.35 and 1.76 for predicting no change", "least_change_taken_as_resolved": "0.95 eV"}, "conduction offset": {"bar": "missed, with a mean error in a change of 0.70 eV, against a bar of 0.35 and 1.42 for predicting no change", "least_change_taken_as_resolved": "0.95 eV"}}}, "known_limit": "Where our DFT code holds a lanthanide's 4f shell in the core, it uses pslibrary's PAW files with an added f projector. That projector was set by agreement with VASP, so a repeat in VASP isn't wholly independent.", "warnings": ["The 4f electrons of Dy are held in the core, as for a trivalent atom, by pslibrary's PAW files with an added f projector that was set by agreement with VASP.", "Ga₂AsP is a small ordered cell, which stands for a crystal whose mixed atoms are usually disordered. Its gap and band edges may differ from a random one's by a few tenths of an eV.", "Only those faces of Dy₂O₃ that have small cells were tried, so it may have one of lower energy.", "Nothing tests how far the two crystals would react in time, or whether this interface could be grown. Other faces, endings or oxygen contents can give very different values."], "substrate": {"formula": "Ga2AsP", "space_group": "P-4m2", "lattice_lengths_A": [3.912, 3.912, 5.561], "face": "(112)", "cells_in_the_ending": 1, "outer_planes_before_relaxing": "Ga₂AsP, Ga₂AsP at 2.0 Å", "on_the_relaxed_bare_face": "each element's outermost atom lies at a depth of 0.0 Å for As, 0.1 Å for P and 0.7 Å for Ga", "hse06_gap_eV": 1.76, "r2scan_rvv10_gap_without_spin_orbit_coupling_eV": 1.45, "spin_orbit_coupling_included": true, "bare_ionisation_energy_eV": 5.39, "bare_electron_affinity_eV": 3.63}, "film": {"formula": "Dy2O3", "space_group": "Ia-3", "lattice_lengths_A": [10.57, 10.57, 10.57], "face": "(110)", "cells_in_the_ending": 1, "outer_planes_before_relaxing": "Dy₃O₃, DyO₃ at 0.4 Å, DyO₃ at 1.9 Å, Dy₃O₂ at 2.2 Å", "on_the_relaxed_bare_face": "each element's outermost atom lies at a depth of 0.0 Å for O and 0.2 Å for Dy", "note": "The lattice lengths are the unstrained crystal's, and the bare levels the strained film's.", "hse06_gap_eV": 5.49, "r2scan_rvv10_gap_without_spin_orbit_coupling_eV": 4.43, "spin_orbit_coupling_included": true, "bare_ionisation_energy_eV": 5.99, "bare_electron_affinity_eV": 0.5}, "fit": "1 cell of Dy₂O₃(110) on 2 of Ga₂AsP(112), with [1-11] along [20-1], in 86.8 Å² and 196 atoms; the film is strained by +5.0% and +4.7% in the plane and −3.4% along its normal", "values": {"valence_offset_eV": -3.11, "conduction_offset_eV": 0.62, "work_of_separation_J_per_m2": 1.55, "shortest_distance_across_A": 1.9, "interface_dipole_eV": -2.51, "alignment": "straddling (type I), with the lower conduction edge in Ga₂AsP and the higher valence edge in Ga₂AsP"}, "standard_errors": {}, "definitions": {"valence_offset_eV": "The film's valence edge less the substrate's.", "conduction_offset_eV": "The film's conduction edge less the substrate's.", "work_of_separation_J_per_m2": "The energy to part the interface into two relaxed slabs, with the film still strained.", "shortest_distance_across_A": "The shortest distance between an atom of the substrate and one of the film.", "interface_dipole_eV": "How far joining raises the film's levels against the substrate's, from where a common vacuum level puts them."}, "search": ["the learned potential PET-MAD, with D3's dispersion, relaxed 64 placings of 2 pairs of endings, and has a work of separation of 1.52 J/m² for this one", "Ga₂AsP ends, before relaxing and in one cell of its face, in Ga₂AsP, Ga₂AsP at 2.0 Å", "Dy₂O₃ ends, before relaxing and in one cell of its face, in Dy₃O₃, DyO₃ at 0.4 Å, DyO₃ at 1.9 Å, Dy₃O₂ at 2.2 Å", "Ga₂AsP's indices are on its ordered cell's axes, and its (112) is the (110) face of its parent zincblende", "the potential has no spin, and was given Y in place of Dy"], "other_endings": ["in the same DFT with Dy₂O₃ ending in DyO₃, Dy₃O₂ at 0.4 Å, O at 0.6 Å, Dy₃O₃ at 2.1 Å, which ranks 0.13 J/m² behind: valence offset −2.89 eV, conduction offset +0.85 eV, dipole −2.14 eV and work of separation 1.42 J/m², with a bare ionisation energy of 6.14 eV for Dy₂O₃ and O–Ga nearest across (its joined cell's furthest atom, of Ga, moved 0.65 Å)"], "bonding": "shortest distance across 1.90 Å (O–Ga, the film's atom first); contacts within 1.17 times their covalent radii and 0.7 Å of both atoms' shortest: O–Ga 4.6 per nm² at 1.90–2.01 Å, Dy–P 2.3 per nm² at 2.78–2.87 Å, Dy–As 3.5 per nm² at 2.93–3.55 Å", "structure": {"cell_A": [[5.533, 7.845, 0.0], [-5.533, 7.845, 0.0], [0.0, 0.0, 53.76]], "symbols": "Ga As P Ga Ga As P Ga Ga As P Ga Ga As P Ga Ga As P Ga Ga As P Ga Ga As P Ga Ga As P Ga Ga As P Ga Ga As P Ga Ga As P Ga Ga As P Ga Ga As P Ga Ga As P Ga Ga As P Ga Ga As P Ga Ga As P Ga Ga As P Ga Ga As P Ga Ga As P Ga Ga As P Ga Ga As P Ga Ga As P Ga Ga As P Ga O Dy O O Dy Dy O O Dy O Dy O O O Dy Dy O O O Dy O Dy O O Dy Dy O O Dy O Dy O O O Dy Dy O O O Dy O Dy O O Dy Dy O O Dy O Dy O O O Dy Dy O O O Dy O Dy O O Dy Dy O O Dy O Dy O O O Dy Dy O O O Dy O Dy O O Dy Dy O O Dy O Dy O O O Dy Dy O O O Dy", "substrate_atoms": 96, "positions_from_the_learned_potential_A": [[1.82, 3.82, 7.45], [2.96, 5.83, 6.77], [-2.62, 9.69, 6.89], [1.74, 7.78, 7.49], [-1.37, 9.68, 8.91], [-0.01, 3.85, 9.0], [-0.0, 7.76, 9.04], [-1.41, 13.69, 8.95], [1.41, 7.74, 10.96], [-2.74, 9.74, 10.96], [2.79, 5.8, 10.95], [1.39, 3.88, 11.01], [-1.38, 13.61, 12.89], [0.0, 7.76, 12.93], [-0.0, 3.84, 12.93], [-1.38, 9.76, 12.96], [1.38, 3.82, 14.86], [2.77, 5.81, 14.89], [-2.77, 9.74, 14.89], [1.38, 7.81, 14.92], [-1.38, 9.71, 16.82], [-0.0, 3.86, 16.85], [0.0, 7.78, 16.85], [-1.38, 13.7, 16.89], [1.38, 7.76, 18.78], [-2.77, 9.76, 18.81], [2.77, 5.83, 18.81], [1.38, 3.91, 18.85], [-1.38, 13.65, 20.74], [-0.0, 7.8, 20.77], [-0.0, 3.88, 20.77], [-1.38, 9.8, 20.81], [1.38, 3.86, 22.7], [2.77, 5.85, 22.73], [-2.77, 9.78, 22.73], [-4.15, 7.85, 22.77], [-1.41, 9.73, 24.71], [0.0, 3.89, 24.67], [-0.01, 7.81, 24.66], [4.15, 5.88, 24.74], [1.39, 7.77, 26.55], [-2.74, 9.73, 26.78], [2.77, 5.83, 26.67], [1.42, 3.89, 26.63], [-1.32, 13.59, 28.59], [5.5, 7.81, 28.68], [0.06, 3.89, 28.53], [-1.05, 9.8, 28.65], [1.82, 11.66, 7.45], [-2.58, 5.83, 6.77], [2.92, 9.69, 6.89], [-3.8, 7.78, 7.49], [4.16, 9.68, 8.91], [-0.01, 11.7, 9.0], [-0.0, 15.6, 9.04], [-1.41, 5.85, 8.95], [-4.12, 7.74, 10.96], [2.8, 9.74, 10.96], [-2.75, 5.8, 10.95], [1.39, 11.72, 11.01], [-1.38, 5.77, 12.89], [-0.0, 15.61, 12.93], [-0.0, 11.69, 12.93], [4.15, 9.76, 12.96], [1.38, 11.66, 14.86], [-2.77, 5.81, 14.89], [2.77, 9.74, 14.89], [-4.15, 7.81, 14.92], [4.15, 9.71, 16.82], [-0.0, 11.71, 16.85], [0.0, 15.63, 16.85], [-1.38, 5.86, 16.89], [-4.15, 7.76, 18.78], [2.77, 9.76, 18.81], [-2.77, 5.83, 18.81], [1.38, 11.75, 18.85], [-1.38, 5.81, 20.74], [-0.0, 15.65, 20.77], [-0.0, 11.73, 20.77], [4.15, 9.8, 20.81], [1.38, 11.7, 22.7], [-2.77, 5.85, 22.73], [2.77, 9.78, 22.73], [1.38, 7.85, 22.77], [4.15, 9.75, 24.66], [-0.02, 11.73, 24.66], [-0.01, 15.66, 24.67], [-1.39, 5.89, 24.74], [-4.25, 7.78, 26.65], [2.73, 9.79, 26.61], [-2.78, 5.89, 26.68], [1.38, 11.81, 26.62], [-1.21, 5.83, 28.49], [0.22, 7.76, 28.63], [0.13, 11.77, 28.59], [-1.34, 2.02, 28.54], [-2.16, 4.1, 46.99], [-0.75, 9.41, 46.77], [-2.2, 7.76, 46.91], [4.06, 8.01, 46.72], [-0.89, 5.86, 46.61], [-0.8, 13.76, 46.6], [0.05, 11.61, 46.67], [0.57, 4.16, 46.4], [-0.89, 2.37, 46.47], [0.6, 7.81, 46.4], [1.89, 12.01, 45.34], [3.19, 5.64, 45.16], [-1.95, 9.88, 45.07], [0.63, 14.04, 45.05], [-3.25, 7.89, 44.97], [2.39, 7.88, 45.08], [0.66, 1.69, 44.86], [-2.01, 5.84, 44.75], [3.16, 10.09, 44.82], [1.91, 3.67, 44.77], [0.67, 8.01, 43.45], [-0.84, 13.44, 43.32], [0.68, 11.61, 43.38], [0.28, 4.11, 43.21], [-0.79, 1.98, 43.13], [-0.79, 9.82, 43.11], [3.65, 7.7, 43.07], [-2.27, 8.05, 42.9], [-0.76, 6.2, 42.92], [-2.23, 11.7, 42.83], [1.97, 8.15, 41.55], [0.78, 1.73, 41.5], [0.37, 13.82, 41.5], [3.31, 10.16, 41.38], [1.65, 11.78, 41.33], [1.59, 3.94, 41.33], [-2.22, 5.58, 41.29], [0.37, 9.76, 41.17], [0.79, 6.17, 41.16], [-3.56, 7.58, 41.12], [-2.22, 11.91, 39.84], [-0.75, 1.69, 39.74], [3.26, 7.68, 39.75], [-1.88, 8.03, 39.63], [-0.79, 13.75, 39.53], [-0.78, 5.9, 39.53], [0.31, 3.78, 39.43], [0.7, 11.97, 39.31], [-0.83, 10.12, 39.31], [-4.88, 7.74, 39.22], [1.99, 4.23, 37.94], [-2.36, 5.64, 37.9], [3.59, 9.9, 37.89], [0.65, 6.24, 37.77], [2.3, 7.87, 37.73], [-3.16, 7.87, 37.73], [0.65, 9.5, 37.68], [3.6, 5.83, 37.56], [-2.36, 10.09, 37.56], [1.99, 11.51, 37.52], [-4.88, 7.99, 36.23], [-0.82, 5.62, 36.14], [0.69, 3.76, 36.15], [0.3, 11.95, 36.02], [-0.79, 9.83, 35.92], [-0.79, 1.98, 35.92], [-1.88, 7.71, 35.82], [3.27, 8.05, 35.7], [-0.75, 14.04, 35.71], [-2.23, 3.82, 35.62], [-3.55, 8.14, 34.3], [0.78, 9.54, 34.26], [0.36, 5.99, 34.26], [-2.21, 10.16, 34.09], [1.68, 3.94, 34.16], [1.6, 11.8, 34.14], [3.31, 5.57, 34.05], [0.34, 1.95, 33.97], [0.78, 13.98, 33.99], [1.99, 7.56, 33.93], [-2.18, 4.06, 32.55], [-0.68, 9.52, 32.48], [-2.13, 7.68, 32.54], [3.7, 7.97, 32.36], [-0.71, 5.91, 32.25], [-0.7, 13.69, 32.28], [0.3, 11.56, 32.22], [0.8, 4.22, 32.09], [-0.75, 2.22, 32.09], [0.78, 7.74, 31.95], [2.01, 12.1, 30.77], [3.26, 5.65, 30.34], [-1.85, 9.82, 30.41], [1.03, 14.01, 31.12], [-3.25, 7.81, 30.6], [2.45, 7.82, 30.56], [1.05, 1.7, 31.08], [-1.96, 5.85, 30.23], [3.19, 9.95, 30.22], [2.04, 3.54, 30.47]], "relaxed_positions_A": [[1.82, 3.82, 7.45], [2.96, 5.83, 6.77], [-2.62, 9.69, 6.89], [1.74, 7.78, 7.49], [-1.37, 9.68, 8.91], [-0.01, 3.85, 9.0], [-0.0, 7.76, 9.04], [-1.41, 13.69, 8.95], [1.41, 7.74, 10.96], [-2.74, 9.74, 10.96], [2.79, 5.8, 10.95], [1.39, 3.88, 11.01], [-1.38, 13.61, 12.89], [0.0, 7.76, 12.93], [0.0, 3.84, 12.93], [-1.38, 9.76, 12.96], [1.38, 3.82, 14.86], [2.77, 5.81, 14.89], [-2.77, 9.74, 14.89], [1.38, 7.81, 14.92], [-1.38, 9.71, 16.82], [0.0, 3.86, 16.85], [0.0, 7.78, 16.85], [-1.38, 13.7, 16.89], [1.38, 7.76, 18.78], [-2.77, 9.76, 18.81], [2.77, 5.83, 18.81], [1.38, 3.91, 18.85], [-1.38, 13.65, 20.74], [0.0, 7.8, 20.77], [0.0, 3.88, 20.77], [-1.38, 9.8, 20.81], [1.38, 3.86, 22.7], [2.77, 5.85, 22.73], [-2.77, 9.78, 22.73], [-4.15, 7.85, 22.77], [-1.41, 9.73, 24.71], [-0.0, 3.89, 24.68], [-0.01, 7.81, 24.67], [4.15, 5.88, 24.74], [1.39, 7.76, 26.56], [-2.74, 9.73, 26.79], [2.76, 5.83, 26.68], [1.42, 3.89, 26.63], [-1.33, 13.6, 28.6], [5.49, 7.81, 28.69], [0.06, 3.89, 28.55], [-1.06, 9.8, 28.66], [1.82, 11.66, 7.45], [-2.58, 5.83, 6.77], [2.92, 9.69, 6.89], [-3.8, 7.78, 7.49], [4.16, 9.68, 8.91], [-0.01, 11.7, 9.0], [-0.0, 15.6, 9.04], [-1.41, 5.85, 8.95], [-4.12, 7.74, 10.96], [2.8, 9.74, 10.96], [-2.75, 5.8, 10.95], [1.39, 11.72, 11.01], [-1.38, 5.77, 12.89], [0.0, 15.61, 12.93], [0.0, 11.69, 12.93], [4.15, 9.76, 12.96], [1.38, 11.66, 14.86], [-2.77, 5.81, 14.89], [2.77, 9.74, 14.89], [-4.15, 7.81, 14.92], [4.15, 9.71, 16.82], [0.0, 11.71, 16.85], [0.0, 15.63, 16.85], [-1.38, 5.86, 16.89], [-4.15, 7.76, 18.78], [2.77, 9.76, 18.81], [-2.77, 5.83, 18.81], [1.38, 11.75, 18.85], [-1.38, 5.81, 20.74], [0.0, 15.65, 20.77], [0.0, 11.73, 20.77], [4.15, 9.8, 20.81], [1.38, 11.7, 22.7], [-2.77, 5.85, 22.73], [2.77, 9.78, 22.73], [1.38, 7.85, 22.77], [4.15, 9.74, 24.66], [-0.02, 11.73, 24.67], [-0.01, 15.66, 24.68], [-1.39, 5.89, 24.74], [-4.25, 7.78, 26.65], [2.73, 9.79, 26.62], [-2.78, 5.89, 26.69], [1.38, 11.81, 26.63], [-1.21, 5.83, 28.49], [0.21, 7.76, 28.64], [0.14, 11.78, 28.6], [-1.34, 2.02, 28.55], [-2.18, 4.11, 46.95], [-0.76, 9.42, 46.73], [-2.21, 7.78, 46.87], [4.04, 8.03, 46.68], [-0.91, 5.87, 46.57], [-0.82, 13.77, 46.56], [0.04, 11.62, 46.63], [0.55, 4.18, 46.36], [-0.9, 2.38, 46.43], [0.59, 7.83, 46.36], [1.87, 12.02, 45.3], [3.18, 5.66, 45.12], [-1.97, 9.89, 45.03], [0.62, 14.06, 45.01], [-3.26, 7.9, 44.94], [2.38, 7.89, 45.04], [0.65, 1.7, 44.82], [-2.02, 5.85, 44.71], [3.15, 10.11, 44.78], [1.9, 3.68, 44.73], [0.65, 8.02, 43.41], [-0.86, 13.45, 43.28], [0.67, 11.62, 43.34], [0.27, 4.12, 43.17], [-0.81, 1.99, 43.09], [-0.8, 9.84, 43.07], [3.64, 7.71, 43.03], [-2.28, 8.07, 42.86], [-0.77, 6.22, 42.88], [-2.25, 11.71, 42.79], [1.96, 8.16, 41.51], [0.77, 1.74, 41.46], [0.35, 13.84, 41.46], [3.29, 10.17, 41.34], [1.64, 11.8, 41.3], [1.57, 3.96, 41.3], [-2.24, 5.59, 41.25], [0.35, 9.77, 41.13], [0.78, 6.18, 41.13], [-3.57, 7.6, 41.08], [-2.24, 11.93, 39.8], [-0.76, 1.71, 39.71], [3.25, 7.7, 39.72], [-1.89, 8.04, 39.59], [-0.8, 13.76, 39.49], [-0.8, 5.92, 39.49], [0.29, 3.8, 39.39], [0.68, 11.99, 39.27], [-0.84, 10.13, 39.27], [-4.89, 7.76, 39.19], [1.97, 4.24, 37.9], [-2.37, 5.66, 37.86], [3.58, 9.91, 37.86], [0.64, 6.25, 37.73], [2.29, 7.89, 37.69], [-3.17, 7.88, 37.69], [0.64, 9.51, 37.65], [3.58, 5.85, 37.52], [-2.37, 10.1, 37.52], [1.98, 11.52, 37.48], [-4.89, 8.01, 36.19], [-0.84, 5.63, 36.1], [0.68, 3.78, 36.11], [0.29, 11.97, 35.98], [-0.8, 9.84, 35.88], [-0.8, 2.0, 35.88], [-1.89, 7.72, 35.78], [3.25, 8.06, 35.66], [-0.76, 14.05, 35.67], [-2.24, 3.84, 35.58], [-3.57, 8.16, 34.25], [0.78, 9.55, 34.24], [0.36, 6.0, 34.24], [-2.22, 10.17, 34.07], [1.66, 3.95, 34.12], [1.58, 11.81, 34.1], [3.3, 5.58, 34.05], [0.34, 1.96, 33.96], [0.78, 13.99, 33.98], [1.99, 7.56, 33.89], [-2.18, 4.07, 32.55], [-0.69, 9.52, 32.45], [-2.13, 7.69, 32.53], [3.68, 7.98, 32.36], [-0.73, 5.92, 32.22], [-0.72, 13.68, 32.25], [0.29, 11.58, 32.21], [0.79, 4.23, 32.08], [-0.76, 2.22, 32.07], [0.78, 7.75, 31.94], [2.01, 12.12, 30.76], [3.25, 5.67, 30.37], [-1.85, 9.83, 30.42], [1.05, 14.03, 31.16], [-3.25, 7.82, 30.57], [2.45, 7.83, 30.53], [1.07, 1.7, 31.12], [-1.97, 5.85, 30.23], [3.18, 9.96, 30.24], [2.04, 3.55, 30.47]], "largest_force_eV_per_A": 0.053}, "notes_on_the_results": {"warnings": ["In the slab of Dy₂O₃, the elements' potentials have shifted from the bulk's by amounts that differ by 0.42 eV, and their mean places its edges."]}, "run_times": ["structure search with the learned potential PET-MAD and D3 (196 atoms): 587 s on 16 vCPUs (AMD EPYC).", "r²SCAN+rVV10 potentials and edges of a bulk crystal in our DFT code, 2 runs (4 to 40 atoms): 7 to 9 s each on 16 vCPUs (AMD EPYC, Intel Xeon).", "HSE06 band edges of a bulk crystal in our DFT code (4 atoms): 6 s on 16 vCPUs (AMD EPYC).", "HSE06 band edges of a bulk crystal in our DFT code (40 atoms): 116 s on 60 vCPUs (AMD EPYC).", "r²SCAN+rVV10 relaxation of a slab in our DFT code, 5 runs (96 to 196 atoms): 71 to 1,159 s each on 16 vCPUs (AMD EPYC, Intel Xeon).", "r²SCAN+rVV10 single point of a slab in our DFT code, 2 runs (196 atoms): 397 to 449 s each on 60 vCPUs (AMD EPYC, Intel Xeon).", "r²SCAN+rVV10 single point of a slab in our DFT code, 3 runs (96 to 100 atoms): 120 to 197 s each on 16 vCPUs (AMD EPYC, Intel Xeon)."]}